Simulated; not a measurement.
{"reaction": "Mo(N(CH3)2)4 + SiH4 → Mo(N(CH3)2)3(SiH3) + HN(CH3)2", "what": "Silylation in the gas: the SiH3 of SiH4 takes the place of N(CH3)2 on Mo, and that leaves with its H.", "about": "One reaction of two uncharged molecules in the gas. The first is a precursor for atomic layer or chemical vapour deposition, a fragment of one or the product of its earlier exchanges, and the other a co-reactant, etchant, by-product or radical that it may meet. Such reactions run where doses overlap, and are only analogues of those on a surface. The reaction was listed by rule, so the same pair may react faster in another way, and its molecules may never have been made. Each is taken as a monomer, though some, such as BH3 and many of Al's, dimerise. Formulas show which atoms are joined, and no multiple bonds.", "method": {"program": "PySCF 2.15.1, in Gaussian basis sets with density fitting. Elements beyond Kr have scalar-relativistic core potentials, and lighter ones no relativity.", "search": "The learned potential OrbMol-v2 searched each molecule's shapes, conformers and spins. It sought the path from random guesses with the bonds half made, and by drawing the free molecules together, and followed each saddle down on both sides. Isomers of one complex are taken to interconvert freely.", "structures": "The lowest few forms of each molecule and the lowest path's saddles were relaxed in ωB97X-D3(BJ), in def2-TZVP with def2-SVP on C and H. So were that path's intermediates, and the reactants' complex and the deepest one where the potential binds them by over 34 kJ/mol, in one whole spin. That functional also gave the harmonic vibrations (by finite differences), the dipoles, the Mayer bond orders and the Hirshfeld charges, whose free atoms are spherical, spin-restricted Hartree–Fock ones. A structure that is marked as repeated is ωB97X-V's instead, as are its vibrations.", "energies": "Single points on those structures in def2-TZVPD, with no counterpoise correction. ωB97M-V is the main method, and each molecule has the spin that is lowest in it. Open shells are unrestricted, and so is a singlet saddle, pair's complex or molecule with a partly filled d shell, where ωB97X-D3(BJ) finds that lower. Those states were tested for stability only in that functional, from which the others start. The d⁰ molecules of Cr, Ru and Os were tested too, unless a doubt says otherwise, but are taken as open shells only where all four functionals prefer that by 8 kJ/mol or more, since exact exchange favours it. Other singlet molecules are restricted and untested. r²SCAN has no exact exchange, and usually puts barriers too low. Spin–orbit coupling is left out, but for the levels of free O, OH and halogen atoms, which are from separate first-order PBE0 runs in our DFT code.", "thermal_terms": "Ideal gases at 1 bar, of rigid rotors with unscaled harmonic vibrations, each in one conformer. The entropy of modes under about 100 cm⁻¹ is damped by Grimme's formula. All the methods share these terms.", "rates": "Transition-state theory from the free reactants over each saddle, with Eckart's tunnelling. That is in series with their meeting, as hard spheres 5 Å across, and with the products' parting, by detailed balance with such a meeting (or for a single product, with its falling apart at kT/h). They're forward rates, in the limit of high pressure, with any complex in a steady state. An error of 10 kJ/mol changes one eightfold at 300 °C. The shared entropies' error can be tenfold too, and isn't in the spread."}, "known_errors": ["Against measurements on small molecules, ωB97M-V missed three of our five marks. Its reaction enthalpies are off by 7 kJ/mol on average (8%) in 27 cases with no transition metal, which passed, and by 20 (24%) in 14 with one, which missed. Its 16 rates of abstraction are off threefold on average, which passed. Its 12 other rates are off twentyfold, and their changes between like cases by 106%, which missed. The worst are its only two of transition metals: Ti(NMe2)4 with NH3 is ten million times too slow, for no known reason, and Fe(CO)4 with H2, which changes spin, 20,000 times too fast. Its 20 activation energies are off by 7 kJ/mol (42%), which missed. In that order CCSD(T), which lacks that Ti case, is off by 6%, 16%, elevenfold, eightfold and 21%. Four more cases have no calculated rate. Nearly all the rates are of silanes and germanes, and none is of Mo, W, Ru, Rh or Ir, nor of an exchange between centres, a silylation, an addition to an oxo or a transfer of O.", "In 47 random cases with a rate, most of them small, a separate search from other random starts gave one over ten times higher in 1 (2%), by 300,000 times, and over ten times lower in 2.", "DFT refines only the potential's lowest saddle for a stage, unless that fails. "], "molecules": {"Mo(N(CH3)2)4": {"spin": "singlet", "reacting_bonds": ["Mo–N 1.93 Å, order 0.96"], "charges_e": ["Mo +0.64"], "dipole_D": 0.0, "symmetry_number": 4}, "SiH4": {"spin": "singlet", "reacting_bonds": ["H–Si 1.48 Å, order 0.96"], "dipole_D": 0.0, "symmetry_number": 12}, "Mo(N(CH3)2)3(SiH3)": {"spin": "triplet", "other_spins_over_it_kJ_mol": {"singlet": {"ωB97M-V": 0.9, "PW6B95-D3(BJ)": -5.1, "PBE0-D3(BJ)": 3.4, "r²SCAN-D4": 5.7}}, "reacting_bonds": ["Mo–Si 2.48 Å, order 0.99"], "charges_e": ["Mo +0.58"], "dipole_D": 3.57, "symmetry_number": 3}, "HN(CH3)2": {"spin": "singlet", "reacting_bonds": ["H–N 1.01 Å, order 0.98"], "dipole_D": 1.07, "symmetry_number": 1}}, "reaction_enthalpy_at_298_K_kJ_mol": {"ωB97M-V": 57.5, "PW6B95-D3(BJ)": 55.6, "PBE0-D3(BJ)": 42.0, "r²SCAN-D4": 45.1, "range": "15.5 kJ/mol, 31% of their mean size", "signs": "agree"}, "of_which_zero_point_kJ_mol": 8.0, "reaction_entropy_at_298_K_J_mol_K": 66.7, "ωB97M-V_reaction_free_energy_at_1_bar_kJ_mol": {"100 °C": 32.7, "200 °C": 26.2, "300 °C": 19.7, "400 °C": 13.2}, "paths": [{"whole_spin": "singlet", "tries": 200, "path": "The lowest found. A lower one may exist.", "stages": [{"repeated": "So it was repeated in ωB97X-V, which gave any structure and vibrations here. ", "saddle_between": "the reactants' complex and the products' complex, by descents on the potential, whose saddle is like this one", "imaginary_mode_cm-1": "1316i", "enthalpy_over_the_free_reactants_at_298_K_kJ_mol": {"ωB97M-V": 117.7, "PW6B95-D3(BJ)": 108.2, "PBE0-D3(BJ)": 99.3, "r²SCAN-D4": 101.3, "range": "18.4 kJ/mol, 17% of their mean size", "signs": "agree"}, "of_which_zero_point_kJ_mol": 0.8, "entropy_at_298_K_J_mol_K": -154.1, "parting": ["Mo–N 2.07 Å, order 0.58", "H–Si 1.81 Å, order 0.52"], "forming": ["Mo–Si 3.04 Å, order 0.41", "H–N 1.34 Å, order 0.30"], "other_bonds_between_the_two": ["Mo–H 2.04 Å, order 0.19"], "charge_on_the_first_reactants_atoms_e": 0.18, "structure_Å": "Mo 0.00 0.00 0.00; C 0.29 -1.46 -2.52; H 1.31 -1.43 -2.11; H 0.33 -1.09 -3.56; H -0.02 -2.53 -2.56; N -0.63 -0.67 -1.71; C -1.98 -0.79 -2.26; H -1.96 -0.53 -3.34; H -2.38 -1.81 -2.17; H -2.67 -0.09 -1.77; C 2.18 1.20 -1.68; H 3.04 0.67 -2.14; H 2.48 2.25 -1.52; H 1.34 1.18 -2.39; N 1.80 0.56 -0.42; C 2.88 0.63 0.56; H 2.56 0.18 1.51; H 3.19 1.67 0.74; H 3.77 0.08 0.20; C 1.40 -2.37 1.02; H 1.01 -3.37 0.76; H 2.03 -2.02 0.19; H 2.04 -2.48 1.91; N 0.30 -1.43 1.28; C -0.53 -1.95 2.36; H 0.10 -2.20 3.23; H -1.27 -1.21 2.68; H -1.06 -2.88 2.06; C -0.83 2.91 -0.32; H 0.13 3.38 -0.64; H -1.48 3.71 0.09; H -1.32 2.49 -1.21; N -0.61 1.87 0.67; C -0.12 2.33 1.95; H 0.91 2.73 1.89; H -0.12 1.49 2.67; H -0.77 3.13 2.36; Si -2.91 -0.28 0.84; H -4.05 0.32 0.07; H -1.62 0.98 0.75; H -2.91 -1.73 0.47; H -3.36 -0.24 2.27"}], "lowest_complexes_found": [{"what": "the products' complex", "enthalpy_over_the_free_reactants_at_298_K_kJ_mol": {"ωB97M-V": 24.5, "PW6B95-D3(BJ)": 20.0, "PBE0-D3(BJ)": 22.6, "r²SCAN-D4": 29.5, "range": "9.5 kJ/mol, 39% of their mean size", "signs": "agree"}, "entropy_at_298_K_J_mol_K": -145.2, "parting": ["Mo–N 2.43 Å, order 0.29", "H–Si 2.81 Å, order 0.00"], "forming": ["Mo–Si 2.50 Å, order 0.99", "H–N 1.01 Å, order 0.93"], "charge_on_the_first_reactants_atoms_e": 0.15}]}, {"whole_spin": "triplet", "tries": 224, "path": "The lowest found. A lower one may exist.", "stages": [{"saddle_between": "the reactants' complex and the products' complex, by descents on the potential, whose saddle is like this one", "imaginary_mode_cm-1": "1315i", "enthalpy_over_the_free_reactants_at_298_K_kJ_mol": {"ωB97M-V": 149.1, "PW6B95-D3(BJ)": 137.6, "PBE0-D3(BJ)": 119.9, "r²SCAN-D4": 116.9, "range": "32.2 kJ/mol, 25% of their mean size", "signs": "agree"}, "of_which_zero_point_kJ_mol": 0.3, "entropy_at_298_K_J_mol_K": -121.5, "parting": ["Mo–N 2.11 Å, order 0.51", "H–Si 1.76 Å, order 0.54"], "forming": ["Mo–Si 2.94 Å, order 0.43", "H–N 1.41 Å, order 0.24"], "other_bonds_between_the_two": ["Mo–H 2.01 Å, order 0.21"], "charge_on_the_first_reactants_atoms_e": 0.15, "spin_on_them": 1.96, "structure_Å": "Mo 0.00 0.00 0.00; C 1.79 0.26 2.32; H 1.78 1.19 2.92; H 2.76 -0.24 2.50; H 0.99 -0.40 2.68; N 1.62 0.54 0.90; C 2.67 1.40 0.39; H 2.57 1.55 -0.69; H 3.66 0.96 0.58; H 2.65 2.40 0.87; C -1.10 -1.96 2.05; H -1.89 -2.74 1.97; H -0.40 -2.30 2.84; H -1.57 -1.03 2.39; N -0.42 -1.77 0.79; C 0.27 -2.97 0.38; H -0.43 -3.82 0.27; H 1.04 -3.28 1.12; H 0.78 -2.83 -0.58; C 1.93 -1.12 -2.27; H 2.08 -2.21 -2.14; H 2.68 -0.60 -1.65; H 2.14 -0.88 -3.33; N 0.60 -0.69 -1.90; C -0.47 -1.24 -2.70; H -0.65 -2.32 -2.49; H -0.26 -1.13 -3.79; H -1.41 -0.70 -2.49; C -1.82 2.22 1.05; H -2.41 2.26 1.99; H -2.34 2.84 0.30; H -0.84 2.67 1.25; N -1.67 0.84 0.61; C -2.95 0.19 0.43; H -2.82 -0.85 0.11; H -3.55 0.71 -0.35; H -3.55 0.19 1.36; Si 0.11 2.42 -1.66; H 0.45 0.71 -1.82; H 0.45 3.32 -0.52; H -1.27 2.78 -2.10; H 1.02 2.85 -2.77"}]}], "rates": {"whole_spin": "singlet", "°C": [100, 200, 300, 400], "log10_rate_constant_cm3_per_molecule_and_s": {"ωB97M-V": [-30.3, -26.8, -24.4, -22.7], "PW6B95-D3(BJ)": [-29.0, -25.8, -23.6, -21.9], "PBE0-D3(BJ)": [-27.7, -24.8, -22.7, -21.3], "r²SCAN-D4": [-28.0, -25.0, -22.9, -21.4], "range": [2.6, 2.0, 1.7, 1.4]}, "ωB97M-V_log10_chance_per_collision": [-20.9, -17.5, -15.1, -13.4], "ωB97M-V_limited_at_300_°C_by": "a saddle", "ωB97M-V_tunnelling_factor_at_the_highest_saddle": [3.7, 2.1, 1.6, 1.4]}, "doubts": ["Some of these results are doubtful; see the notes after them."], "notes_on_the_results": {"doubts": ["Mo(N(CH3)2)3(SiH3) is lower as a singlet in PW6B95-D3(BJ) (5 kJ/mol), but every method's values are for the triplet.", "The rate is the singlet path's, which the products in their lowest spins can reach only by a change of spin. That crossing wasn't calculated, and can make it far slower, unless they can first form in that spin at little cost."]}, "run_times": ["search over shapes, conformers and spins, with the learned potential OrbMol-v2, 2 runs (32 to 37 atoms): 236 to 246 s each on 16 vCPUs (AMD EPYC).", "ωB97X-D3(BJ) relaxations and vibrations, and single points in four functionals, in PySCF, 2 runs (32 to 37 atoms): 7,209 to 9,004 s each on 16 vCPUs (AMD EPYC).", "search over shapes, conformers and spins, with the learned potential OrbMol-v2, 2 runs (5 to 10 atoms): 13 to 25 s each on 4 vCPUs (AMD EPYC, Intel Xeon).", "ωB97X-D3(BJ) relaxations and vibrations, and single points in four functionals, in PySCF, 2 runs (5 to 10 atoms): 24 to 95 s each on 4 vCPUs (AMD EPYC).", "search for a reaction's path, with the learned potential OrbMol-v2, 4 runs (42 atoms): 1,148 to 2,838 s each on 16 vCPUs (AMD EPYC, Intel Xeon).", "ωB97X-D3(BJ) saddle search and vibrations, and single points in four functionals, in PySCF, 2 runs (42 atoms): 7,259 to 8,178 s each on 32 vCPUs (AMD EPYC, Intel Xeon).", "ωB97X-V saddle search and vibrations, and single points in four functionals, in PySCF (42 atoms): 11,351 s on 32 vCPUs (AMD EPYC).", "ωB97X-D3(BJ) relaxation of a complex, its vibrations, and single points in four functionals, in PySCF (42 atoms): 7,667 s on 32 vCPUs (AMD EPYC)."]}